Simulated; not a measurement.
{"subject": "Diffusion of W's own atoms along the Σ5 (310)[001] symmetric tilt boundary of W (bcc)", "series": ["Solutes and the host's own atoms diffusing along the Σ5 (310)[001] symmetric tilt boundary of W (bcc), in which the moving element changes", "Diffusion of the host's own atoms along grain boundaries of W (bcc), in which the boundary changes", "Diffusion of the host's own atoms along the Σ5 (310)[001] symmetric tilt boundary of metals, in which the host changes"], "method": "Plane-wave PAW r²SCAN, at a cutoff of 330 eV, with no spin–orbit coupling, zero-point energy, tunnelling or entropy. The periodic cell has 130 sites and one defect, 9.4 Å from its images. Its size is fixed, as are the atoms at its second boundary, 13.3 Å away. The perfect crystal's cell has 128 sites, and meshes that are about as dense. A learned potential proposed the defect's forms and the hops between them, some of several atoms at once, within about 4.5 Å of the boundary. An optimiser of ours then relaxed on r²SCAN's forces the forms that might be lowest, and the forms and saddles of the lowest routes, aiming at 0.03 eV/Å, on 5 k-points and with a Gaussian smearing of 0.25 eV. Those runs had no spin. Each relaxed hop was traced from end to end, in steps that move no atom by more than about 1 Å, so a short one may have no points but its ends and its top. No frequencies were calculated. Each energy is a single point on 26 k-points, with a search for lower electronic states, extrapolated from a smearing of 0.15 eV. There the program solves a few k-points and interpolates to the rest, and the search's trials take a coarser mesh. The other methods are such single points on r²SCAN's deciding structures, on 26 k-points, scaled to their own volume of W: PBEsol (330 eV, lengths × 0.9952) and RPBE (330 eV, lengths × 1.0091). Lengths, charges and moments are r²SCAN's. A route is a chain of hops that carries the defect on without end, at least partly along the named direction, and its migration barrier is its highest point over that defect's lowest form. An activation energy adds the cost of forming that defect, with the host's atoms taken from or given to the perfect crystal.", "known_errors": "In random cases without a gap, a second search, twice as hard and on another potential, changed the easiest direction's value by 0.03 eV on average (2% of the mean value), and by over 0.1 eV in 4 of 32, and the other direction's by 0.02 eV on average (1% of the mean value), and by over 0.1 eV in 3 of 32. In tests, mostly of metals' grain boundaries, a new search in a cell of about twice the area changed the easiest direction's value by 0.15 eV on average (8% of the mean value), and by over 0.1 eV in 7 of 12, and the other direction's by 0.13 eV on average (6% of the mean value), and by over 0.1 eV in 3 of 11. One ordered boundary or interface at 0 K isn't a real one, which is more disordered and has many routes.", "lab_check": "This sort missed its lab check, of activation energies in metals. Differences between guests in one metal were off by 0.41 eV, or 148% of their measured size. Differences between metals' self-diffusion were off by 0.50 eV, or 54% of their measured size. Most guests' measurements are of the triple product, which includes segregation, and were compared with the route's top over the guest in the perfect crystal. The median of three of our higher-energy boundaries stood for a polycrystal. Each was taken in its easiest direction, though a real polycrystal needs the harder ones too.", "clean_boundary": {"method": "r²SCAN", "crystal": "bcc", "sigma": 5, "disorientation_deg": 36.87, "energy_J_m2": 2.387, "excess_volume_A": 0.31, "work_of_separation_J_m2": 5.77, "roomiest_hole_radius_A": 2.23, "roomiest_hole_radius_in_the_bulk_A": 1.77, "repeat_in_coincidence_cells": 1, "found_by": "A search of 2,115 trials on interatomic potentials, ranked by the learned PET-MAD, varied the grains' slide, the boundary's number of atoms and its repeat, at the crystal's composition. r²SCAN relaxed the lowest candidates, and this is the lowest of those that ended soundly, or the simplest that ties with it."}, "in_the_perfect_crystal": [{"defect": "the W vacancy", "searched": {"PET-MAD": {"starts": 5, "forms": 1, "paths": 2}, "r²SCAN": {"forms": 1, "paths": 1}}, "forms": [{"form": "A", "emptiest_W_site_before_it_was_emptied": {"neighbours_A": {"W": [2.74, 2.74, 2.74, 2.74, 2.74, 2.74, 2.74, 2.74, 3.17, 3.17, 3.17, 3.17, 3.17, 3.17]}, "next_atom_beyond_those_A": 4.48, "Voronoi_volume_A3": 15.9}, "nearest_atom_to_that_site_now_A": 2.72, "over_the_lowest_form_eV": {"r²SCAN": 0.0}}], "formation_energy_eV": {"r²SCAN": 3.56, "PBEsol": 3.39, "RPBE": 3.18}, "main_hops": [{"hop": 1, "between_forms": ["A", "A"], "atoms_that_move_A": [["W", 2.7]], "W_at_the_top": {"neighbours_A": {"W": [2.67, 2.67, 2.67, 2.68, 2.68, 2.68]}, "next_atom_beyond_those_A": 3.37, "Voronoi_volume_A3": 19.6, "Bader_charge_e": 0.11}, "top_over_its_two_ends_eV": {"r²SCAN": [1.92, 1.92]}, "top_over_the_lowest_form_eV": {"r²SCAN": 1.92}}], "lowest_route_in_any_direction": {"hops_in_a_repeat": 1, "repeat_A": 2.74, "highest_hop": 1, "migration_barrier_eV": {"r²SCAN": 1.92, "PBEsol": 1.76, "RPBE": 1.69}}}, {"defect": "the W interstitial", "searched": {"PET-MAD": {"starts": 35, "forms": 3, "paths": 283}, "r²SCAN": {"forms": 3, "paths": 4, "further_tops_looked_at": 34}}, "forms": [{"form": "A", "W_atom_farthest_off_a_site": {"neighbours_A": {"W": [2.24, 2.29, 2.51, 2.64, 2.64, 2.77, 2.77]}, "next_atom_beyond_those_A": 3.02, "Voronoi_volume_A3": 14.1, "from_the_nearest_W_site_A": 1.12, "Bader_charge_e": -0.31}, "host_atoms_well_off_their_sites": 2, "over_the_lowest_form_eV": {"r²SCAN": 0.0}}, {"form": "B", "W_atom_farthest_off_a_site": {"neighbours_A": {"W": [2.23, 2.29, 2.51, 2.63, 2.64, 2.77, 2.78]}, "next_atom_beyond_those_A": 3.04, "Voronoi_volume_A3": 14.1, "from_the_nearest_W_site_A": 1.12, "Bader_charge_e": -0.31}, "host_atoms_well_off_their_sites": 2, "over_the_lowest_form_eV": {"r²SCAN": 0.0}}, {"form": "C", "W_atom_farthest_off_a_site": {"neighbours_A": {"W": [2.23, 2.29, 2.51, 2.63, 2.65, 2.76, 2.78]}, "next_atom_beyond_those_A": 3.02, "Voronoi_volume_A3": 14.1, "from_the_nearest_W_site_A": 1.12, "Bader_charge_e": -0.31}, "host_atoms_well_off_their_sites": 2, "over_the_lowest_form_eV": {"r²SCAN": 0.0}}], "formation_energy_eV": {"r²SCAN": 11.02, "PBEsol": 10.66, "RPBE": 10.24}, "main_hops": [{"hop": 1, "between_forms": ["C", "C"], "atoms_that_move_A": [["W", 1.17], ["W", 1.17], ["W", 0.89], ["W", 0.89]], "W_at_the_top": {"neighbours_A": {"W": [2.27, 2.27, 2.57, 2.57, 2.7, 2.7, 2.83, 2.84]}, "next_atom_beyond_those_A": 3.3, "Voronoi_volume_A3": 14.1, "Bader_charge_e": -0.35}, "top_over_its_two_ends_eV": {"r²SCAN": [0.07, 0.07]}, "top_over_the_lowest_form_eV": {"r²SCAN": 0.07}}], "lowest_route_in_any_direction": {"hops_in_a_repeat": 2, "repeat_A": 10.98, "highest_hop": 1, "migration_barrier_eV": {"r²SCAN": 0.07, "PBEsol": 0.03, "RPBE": 0.05}}}], "at_the_boundary": [{"defect": "the W vacancy", "searched": {"PET-MAD": {"starts": 25, "forms": 9, "paths": 129}, "r²SCAN": {"forms": 8, "paths": 6, "further_tops_looked_at": 6}}, "forms": [{"form": "A", "emptiest_W_site_before_it_was_emptied": {"height_A": 1.23, "neighbours_A": {"W": [2.57, 2.66, 2.67, 2.67, 2.74, 2.76]}, "next_atom_beyond_those_A": 3.08, "Voronoi_volume_A3": 16.9}, "nearest_atom_to_that_site_now_A": 2.29, "over_the_lowest_form_eV": {"r²SCAN": 0.0}}, {"form": "B", "emptiest_W_site_before_it_was_emptied": {"height_A": 2.15, "neighbours_A": {"W": [2.67, 2.68, 2.73, 2.74, 2.76, 2.76, 2.77, 3.02, 3.14, 3.17, 3.17, 3.18, 3.19]}, "next_atom_beyond_those_A": 4.03, "Voronoi_volume_A3": 16.5}, "nearest_atom_to_that_site_now_A": 1.58, "host_atoms_well_off_their_sites": 1, "over_the_lowest_form_eV": {"r²SCAN": 0.51}}, {"form": "C", "emptiest_W_site_before_it_was_emptied": {"height_A": 2.15, "neighbours_A": {"W": [2.67, 2.68, 2.73, 2.74, 2.76, 2.76, 2.77, 3.02, 3.14, 3.17, 3.17, 3.18, 3.19]}, "next_atom_beyond_those_A": 4.03, "Voronoi_volume_A3": 16.5}, "nearest_atom_to_that_site_now_A": 2.45, "over_the_lowest_form_eV": {"r²SCAN": 0.64}}, {"form": "D", "emptiest_W_site_before_it_was_emptied": {"height_A": 0.0, "neighbours_A": {"W": [2.67, 2.67, 2.68, 2.68, 3.02, 3.02, 3.08, 3.08, 3.17, 3.17, 3.24, 3.24, 3.34, 3.34]}, "next_atom_beyond_those_A": 4.26, "Voronoi_volume_A3": 18.0}, "nearest_atom_to_that_site_now_A": 2.46, "over_the_lowest_form_eV": {"r²SCAN": 0.76}}, {"form": "E", "emptiest_W_site_before_it_was_emptied": {"height_A": 3.16, "neighbours_A": {"W": [2.66, 2.73, 2.74, 2.74, 2.74, 2.74, 2.76, 2.76, 3.16, 3.16, 3.17, 3.17, 3.19, 3.34]}, "next_atom_beyond_those_A": 4.39, "Voronoi_volume_A3": 15.9}, "nearest_atom_to_that_site_now_A": 2.57, "over_the_lowest_form_eV": {"r²SCAN": 1.03}}, {"form": "F", "emptiest_W_site_before_it_was_emptied": {"height_A": 3.16, "neighbours_A": {"W": [2.66, 2.73, 2.74, 2.74, 2.74, 2.74, 2.76, 2.76, 3.16, 3.16, 3.17, 3.17, 3.19, 3.34]}, "next_atom_beyond_those_A": 4.39, "Voronoi_volume_A3": 15.9}, "nearest_atom_to_that_site_now_A": 1.47, "host_atoms_well_off_their_sites": 1, "over_the_lowest_form_eV": {"r²SCAN": 1.22}}, {"form": "G", "emptiest_W_site_before_it_was_emptied": {"height_A": 4.18, "neighbours_A": {"W": [2.73, 2.73, 2.73, 2.74, 2.76, 2.76, 2.76, 2.77, 3.11, 3.16, 3.16, 3.17, 3.17, 3.17]}, "next_atom_beyond_those_A": 4.4, "Voronoi_volume_A3": 15.9}, "nearest_atom_to_that_site_now_A": 2.71, "over_the_lowest_form_eV": {"r²SCAN": 1.26}}, {"form": "H", "emptiest_W_site_before_it_was_emptied": {"height_A": 1.23, "neighbours_A": {"W": [2.57, 2.66, 2.67, 2.67, 2.74, 2.76]}, "next_atom_beyond_those_A": 3.08, "Voronoi_volume_A3": 16.9}, "nearest_atom_to_that_site_now_A": 1.43, "host_atoms_well_off_their_sites": 2, "over_the_lowest_form_eV": {"r²SCAN": 1.47}}], "formation_energy_eV": {"r²SCAN": 2.45, "PBEsol": 2.4, "RPBE": 2.24}, "main_hops": [{"hop": 1, "between_forms": ["A", "B"], "atoms_that_move_A": [["W", 1.43]], "W_at_the_top": {"height_A": 1.48, "neighbours_A": {"W": [2.62, 2.67, 2.77, 2.93, 2.96, 2.98, 3.24, 3.28, 3.28, 3.31]}, "next_atom_beyond_those_A": 3.53, "Voronoi_volume_A3": 20.1, "Bader_charge_e": 0.14}, "top_over_its_two_ends_eV": {"r²SCAN": [0.81, 0.3]}, "top_over_the_lowest_form_eV": {"r²SCAN": 0.81}}, {"hop": 2, "between_forms": ["F", "E"], "atoms_that_move_A": [["W", 1.18]], "W_at_the_top": {"height_A": 1.65, "neighbours_A": {"W": [2.67, 2.68, 2.69, 2.72, 2.78, 2.87, 2.88, 2.88, 3.04]}, "next_atom_beyond_those_A": 3.71, "Voronoi_volume_A3": 18.8, "Bader_charge_e": 0.01}, "top_over_its_two_ends_eV": {"r²SCAN": [0.22, 0.41]}, "top_over_the_lowest_form_eV": {"r²SCAN": 1.45}}, {"hop": 3, "between_forms": ["H", "B"], "atoms_that_move_A": [["W", 1.19]], "W_at_the_top": {"height_A": 2.48, "neighbours_A": {"W": [2.59, 2.62, 2.71, 2.81, 2.86, 2.95, 2.99, 3.03, 3.12, 3.15]}, "next_atom_beyond_those_A": 3.42, "Voronoi_volume_A3": 18.0, "Bader_charge_e": 0.15}, "top_over_its_two_ends_eV": {"r²SCAN": [0.18, 1.14]}, "top_over_the_lowest_form_eV": {"r²SCAN": 1.65}}, {"hop": 4, "between_forms": ["B", "A"], "atoms_that_move_A": [["W", 2.8], ["W", 1.29]], "W_at_the_top": {"height_A": 1.54, "neighbours_A": {"W": [2.58, 2.62, 2.71, 2.79, 2.81, 2.84]}, "next_atom_beyond_those_A": 3.3, "Voronoi_volume_A3": 20.0, "Bader_charge_e": 0.03}, "top_over_its_two_ends_eV": {"r²SCAN": [1.21, 1.72]}, "top_over_the_lowest_form_eV": {"r²SCAN": 1.72}}, {"hop": 5, "between_forms": ["H", "F"], "atoms_that_move_A": [["W", 1.23]], "W_at_the_top": {"height_A": 1.57, "neighbours_A": {"W": [2.64, 2.68, 2.79, 2.9, 2.98, 3.02, 3.04, 3.13, 3.23]}, "next_atom_beyond_those_A": 3.35, "Voronoi_volume_A3": 19.2, "Bader_charge_e": 0.16}, "top_over_its_two_ends_eV": {"r²SCAN": [0.27, 0.52]}, "top_over_the_lowest_form_eV": {"r²SCAN": 1.74}}, {"hop": 6, "between_forms": ["E", "B"], "atoms_that_move_A": [["W", 2.62], ["W", 1.25]], "W_at_the_top": {"height_A": 2.55, "neighbours_A": {"W": [2.6, 2.66, 2.71, 2.72, 2.76, 2.87, 3.0, 3.08, 3.23]}, "next_atom_beyond_those_A": 3.43, "Voronoi_volume_A3": 18.8, "Bader_charge_e": 0.06}, "top_over_its_two_ends_eV": {"r²SCAN": [0.99, 1.52]}, "top_over_the_lowest_form_eV": {"r²SCAN": 2.03}}], "lowest_route_along_[001]": {"hops_in_a_repeat": 2, "repeat_A": {"[001]": 3.17, "[1-30]": 0.0}, "highest_hop": 4, "migration_barrier_eV": {"r²SCAN": 1.72, "PBEsol": 1.59, "RPBE": 1.54}}, "lowest_route_along_[1-30]": {"hops_in_a_repeat": 4, "repeat_A": {"[001]": 1.58, "[1-30]": 5.01}, "highest_hop": 6, "migration_barrier_eV": {"r²SCAN": 2.03, "PBEsol": 1.77, "RPBE": 1.72}}}, {"defect": "the W interstitial", "searched": {"PET-MAD": {"starts": 91, "forms": 7, "paths": 189}, "r²SCAN": {"forms": 5, "paths": 5, "further_tops_looked_at": 11}}, "forms": [{"form": "A", "W_atom_farthest_off_a_site": {"height_A": 0.0, "neighbours_A": {"W": [2.46, 2.46, 2.51, 2.51, 2.76, 2.76, 2.98, 2.98]}, "next_atom_beyond_those_A": 3.28, "Voronoi_volume_A3": 15.8, "from_the_nearest_W_site_A": 1.72, "Bader_charge_e": -0.16}, "host_atoms_well_off_their_sites": 3, "over_the_lowest_form_eV": {"r²SCAN": 0.0}}, {"form": "B", "W_atom_farthest_off_a_site": {"height_A": 0.18, "neighbours_A": {"W": [2.38, 2.42, 2.51, 2.56, 2.57, 2.75, 2.78, 2.81, 2.88]}, "next_atom_beyond_those_A": 3.4, "Voronoi_volume_A3": 14.1, "from_the_nearest_W_site_A": 1.78, "Bader_charge_e": -0.45}, "host_atoms_well_off_their_sites": 1, "over_the_lowest_form_eV": {"r²SCAN": 0.19}}, {"form": "C", "W_atom_farthest_off_a_site": {"height_A": 0.18, "neighbours_A": {"W": [2.38, 2.42, 2.51, 2.56, 2.57, 2.75, 2.79, 2.81, 2.88]}, "next_atom_beyond_those_A": 3.4, "Voronoi_volume_A3": 14.0, "from_the_nearest_W_site_A": 1.78, "Bader_charge_e": -0.45}, "host_atoms_well_off_their_sites": 1, "over_the_lowest_form_eV": {"r²SCAN": 0.19}}, {"form": "D", "W_atom_farthest_off_a_site": {"height_A": 0.43, "neighbours_A": {"W": [2.46, 2.53, 2.59, 2.61, 2.62, 2.7, 2.89, 2.91, 2.99]}, "next_atom_beyond_those_A": 3.18, "Voronoi_volume_A3": 15.3, "from_the_nearest_W_site_A": 1.46, "Bader_charge_e": -0.21}, "host_atoms_well_off_their_sites": 2, "over_the_lowest_form_eV": {"r²SCAN": 0.24}}, {"form": "E", "W_atom_farthest_off_a_site": {"height_A": 1.26, "neighbours_A": {"W": [2.49, 2.56, 2.57, 2.65, 2.76, 2.81, 2.87, 2.88, 3.04]}, "next_atom_beyond_those_A": 3.19, "Voronoi_volume_A3": 16.3, "from_the_nearest_W_site_A": 1.5, "Bader_charge_e": -0.03}, "host_atoms_well_off_their_sites": 4, "over_the_lowest_form_eV": {"r²SCAN": 1.46}}], "formation_energy_eV": {"r²SCAN": 3.26, "PBEsol": 2.99, "RPBE": 2.97}, "main_hops": [{"hop": 1, "between_forms": ["A", "A"], "atoms_that_move_A": [["W", 0.97], ["W", 0.96]], "W_at_the_top": {"height_A": 0.26, "neighbours_A": {"W": [2.42, 2.48, 2.52, 2.61, 2.74, 2.82, 2.86]}, "next_atom_beyond_those_A": 3.08, "Voronoi_volume_A3": 15.6, "Bader_charge_e": -0.12}, "top_over_its_two_ends_eV": {"r²SCAN": [0.11, 0.11]}, "top_over_the_lowest_form_eV": {"r²SCAN": 0.11}}, {"hop": 2, "between_forms": ["B", "C"], "atoms_that_move_A": [["W", 0.36]], "W_at_the_top": {"height_A": 0.0, "neighbours_A": {"W": [2.4, 2.4, 2.56, 2.56, 2.6, 2.6, 2.79, 2.79, 2.88]}, "next_atom_beyond_those_A": 3.66, "Voronoi_volume_A3": 14.0, "Bader_charge_e": -0.47}, "top_over_its_two_ends_eV": {"r²SCAN": [0.04, 0.04]}, "top_over_the_lowest_form_eV": {"r²SCAN": 0.23}}, {"hop": 3, "between_forms": ["B", "D"], "atoms_that_move_A": [["W", 0.83]], "W_at_the_top": {"height_A": 1.21, "neighbours_A": {"W": [2.44, 2.48, 2.6, 2.64, 2.7, 2.71, 2.93, 3.02]}, "next_atom_beyond_those_A": 3.08, "Voronoi_volume_A3": 16.1, "Bader_charge_e": -0.13}, "top_over_its_two_ends_eV": {"r²SCAN": [0.25, 0.2]}, "top_over_the_lowest_form_eV": {"r²SCAN": 0.45}}, {"hop": 4, "between_forms": ["D", "A"], "atoms_that_move_A": [["W", 1.77], ["W", 1.36], ["W", 1.24], ["W", 0.83]], "W_at_the_top": {"height_A": 0.84, "neighbours_A": {"W": [2.46, 2.47, 2.58, 2.59, 2.6, 2.66, 2.8, 3.07]}, "next_atom_beyond_those_A": 3.34, "Voronoi_volume_A3": 15.7, "Bader_charge_e": -0.23}, "top_over_its_two_ends_eV": {"r²SCAN": [0.31, 0.55]}, "top_over_the_lowest_form_eV": {"r²SCAN": 0.55}}, {"hop": 5, "between_forms": ["A", "C"], "atoms_that_move_A": [["W", 2.19], ["W", 1.75], ["W", 0.96], ["W", 0.87]], "W_at_the_top": {"height_A": 0.13, "neighbours_A": {"W": [2.45, 2.46, 2.55, 2.58, 2.59, 2.6, 2.69, 2.82]}, "next_atom_beyond_those_A": 3.36, "Voronoi_volume_A3": 14.6, "Bader_charge_e": -0.37}, "top_over_its_two_ends_eV": {"r²SCAN": [0.79, 0.6]}, "top_over_the_lowest_form_eV": {"r²SCAN": 0.79}}], "lowest_route_along_[001]": {"hops_in_a_repeat": 1, "repeat_A": {"[001]": 3.17, "[1-30]": 0.0}, "highest_hop": 1, "migration_barrier_eV": {"r²SCAN": 0.11, "PBEsol": 0.14, "RPBE": 0.12}}, "lowest_route_along_[1-30]": {"hops_in_a_repeat": 4, "repeat_A": {"[001]": 7.92, "[1-30]": 5.01}, "highest_hop": 5, "migration_barrier_eV": {"r²SCAN": 0.79, "PBEsol": 0.84, "RPBE": 0.73}}}], "result": {"in the perfect crystal": {"carried_in_r²SCAN_by": "the W vacancy", "activation_energy_eV": {"r²SCAN": 5.49, "PBEsol": 5.15, "RPBE": 4.87}}, "along [001]": {"carried_in_r²SCAN_by": "the W interstitial", "activation_energy_eV": {"r²SCAN": 3.37, "PBEsol": 3.13, "RPBE": 3.1}}, "along [1-30]": {"carried_in_r²SCAN_by": "the W interstitial", "activation_energy_eV": {"r²SCAN": 4.05, "PBEsol": 3.83, "RPBE": 3.7}}, "easiest_direction_less_the_perfect_crystal_eV": {"r²SCAN": -2.12, "PBEsol": -2.02, "RPBE": -1.78}, "agreement": "The methods agree on the sign. In r²SCAN, PBEsol and RPBE the activation energy is lower along the boundary. They span 0.34 eV, or 16% of the largest.", "log10_rates": {"about": "The common logarithm of (kT/h) exp(−E/kT), per second, with that activation energy as E. The prefactor is assumed, and entropies and correlation are left out, so it may be off by a few powers of ten.", "at_100_C": {"easiest direction": {"r²SCAN": -32.6, "PBEsol": -29.4, "RPBE": -29.0, "spread": 3.6}, "perfect crystal": {"r²SCAN": -61.3, "PBEsol": -56.7, "RPBE": -52.9, "spread": 8.4}}, "at_400_C": {"easiest direction": {"r²SCAN": -12.1, "PBEsol": -10.3, "RPBE": -10.1, "spread": 2.0}, "perfect crystal": {"r²SCAN": -28.0, "PBEsol": -25.4, "RPBE": -23.3, "spread": 4.7}}}}, "structures": {"of": "the W interstitial, at the boundary, relaxed in r²SCAN", "cell_A": [[7.9225, 5.0106, 0.0], [-7.9225, 5.0106, 0.0], [0.0, 0.0, 26.6772]], "boundary_at_z_A": 13.34, "symbols": "W W W W W W W W W W W W W W W W W W W W W W W W W W W W W W W W W W W W W W W W W W W W W W W W W W W W W W W W W W W W W W W W W W W W W W W W W W W W W W W W W W W W W W W W W W W W W W W W W W W W W W W W W W W W W W W W W W W W W W W W W W W W W W W W W W W", "lowest_form_A": [[-1.58, 9.49, 0.0], [-1.21, 6.52, 1.23], [-1.96, 6.52, 25.45], [1.58, 9.49, 0.0], [1.96, 6.52, 1.23], [1.21, 6.52, 25.45], [3.17, 4.48, 0.0], [3.54, 1.51, 1.23], [2.8, 1.51, 25.45], [4.75, 9.49, 0.0], [5.13, 6.52, 1.23], [4.38, 6.52, 25.45], [7.92, 9.49, 0.0], [8.3, 6.52, 1.23], [7.55, 6.52, 25.45], [-2.85, 8.52, 2.13], [-2.82, 5.5, 3.14], [-1.22, 7.52, 4.15], [-2.79, 9.52, 5.13], [-2.77, 6.5, 6.12], [-1.16, 8.52, 7.13], [-4.32, 5.5, 8.1], [-2.71, 7.52, 9.1], [-1.1, 9.5, 10.13], [-1.13, 6.53, 11.15], [-2.66, 8.57, 12.09], [-2.91, 5.58, 13.24], [-3.77, 8.4, 14.52], [-1.99, 6.5, 15.52], [-2.1, 9.49, 16.56], [-3.61, 7.49, 17.56], [-2.0, 5.5, 18.55], [-2.0, 8.51, 19.54], [-3.57, 6.51, 20.55], [-0.38, 9.51, 21.55], [-1.95, 7.52, 22.52], [-3.52, 5.5, 23.53], [-3.49, 8.52, 24.55], [0.32, 8.52, 2.13], [0.35, 5.5, 3.14], [1.95, 7.52, 4.15], [0.38, 9.51, 5.12], [0.4, 6.51, 6.13], [2.0, 8.51, 7.14], [-1.16, 5.51, 8.13], [0.45, 7.5, 9.12], [2.1, 9.49, 10.12], [1.99, 6.5, 11.15], [0.6, 8.58, 12.15], [0.0, 5.54, 13.34], [-0.6, 8.58, 14.53], [1.13, 6.53, 15.52], [1.1, 9.5, 16.55], [-0.45, 7.5, 17.56], [1.16, 5.51, 18.55], [1.16, 8.51, 19.55], [-0.4, 6.51, 20.55], [2.79, 9.52, 21.55], [1.22, 7.52, 22.53], [-0.35, 5.5, 23.53], [-0.32, 8.52, 24.55], [1.91, 3.51, 2.13], [1.93, 0.49, 3.14], [3.54, 2.51, 4.15], [1.96, 4.51, 5.13], [1.98, 1.5, 6.12], [3.59, 3.51, 7.12], [0.43, 0.48, 8.09], [2.04, 2.51, 9.06], [3.6, 4.52, 10.13], [3.7, 1.55, 11.01], [1.99, 3.5, 12.06], [-0.0, 1.22, 13.34], [1.1, 3.43, 14.57], [2.71, 1.42, 15.56], [2.71, 4.49, 16.54], [1.15, 2.5, 17.59], [2.74, 0.48, 18.56], [2.76, 3.5, 19.54], [1.19, 1.5, 20.56], [4.38, 4.5, 21.55], [2.8, 2.51, 22.52], [1.24, 0.49, 23.54], [1.26, 3.51, 24.54], [3.49, 8.52, 2.13], [3.52, 5.5, 3.14], [5.12, 7.52, 4.15], [3.55, 9.52, 5.13], [3.56, 6.51, 6.12], [5.16, 8.51, 7.14], [2.0, 5.51, 8.13], [3.61, 7.5, 9.12], [5.22, 9.51, 10.14], [5.21, 6.43, 11.12], [3.77, 8.4, 12.15], [2.91, 5.58, 13.44], [2.66, 8.57, 14.59], [4.22, 6.56, 15.67], [4.32, 9.53, 16.55], [2.71, 7.51, 17.58], [4.31, 5.5, 18.57], [4.33, 8.52, 19.56], [2.77, 6.5, 20.55], [5.96, 9.52, 21.55], [4.38, 7.52, 22.53], [2.82, 5.5, 23.53], [2.84, 8.52, 24.55], [6.66, 8.52, 2.13], [6.68, 5.5, 3.14], [8.29, 7.52, 4.15], [6.71, 9.52, 5.13], [6.73, 6.51, 6.12], [8.33, 8.52, 7.12], [5.18, 5.49, 8.12], [6.77, 7.51, 9.08], [8.34, 9.53, 10.12], [8.45, 6.49, 10.9], [6.82, 8.44, 12.11], [5.53, 5.75, 13.64], [5.93, 8.51, 14.62], [7.39, 6.49, 15.78], [7.5, 9.52, 16.55], [5.88, 7.52, 17.62], [7.49, 5.48, 18.59], [7.51, 8.52, 19.55], [5.94, 6.51, 20.56], [9.13, 9.52, 21.55], [7.56, 7.52, 22.53], [5.99, 5.5, 23.54], [6.01, 8.52, 24.55], [2.39, 0.74, 13.04]], "top_of_the_easiest_route_A": [[-1.58, 9.49, 0.0], [-1.21, 6.52, 1.23], [-1.96, 6.52, 25.45], [1.58, 9.49, 0.0], [1.96, 6.52, 1.23], [1.21, 6.52, 25.45], [3.17, 4.48, 0.0], [3.54, 1.51, 1.23], [2.8, 1.51, 25.45], [4.75, 9.49, 0.0], [5.13, 6.52, 1.23], [4.38, 6.52, 25.45], [7.92, 9.49, 0.0], [8.3, 6.52, 1.23], [7.55, 6.52, 25.45], [-2.84, 8.52, 2.13], [-2.82, 5.5, 3.14], [-1.21, 7.52, 4.15], [-2.79, 9.52, 5.13], [-2.76, 6.51, 6.12], [-1.15, 8.52, 7.12], [-4.31, 5.49, 8.08], [-2.68, 7.53, 9.06], [-1.11, 9.52, 10.14], [-1.09, 6.55, 11.11], [-2.75, 8.54, 12.07], [-2.64, 5.67, 13.15], [-3.74, 8.38, 14.54], [-2.0, 6.45, 15.57], [-2.09, 9.48, 16.55], [-3.61, 7.49, 17.57], [-2.02, 5.49, 18.56], [-2.01, 8.5, 19.54], [-3.57, 6.5, 20.56], [-0.38, 9.51, 21.56], [-1.96, 7.52, 22.52], [-3.52, 5.5, 23.54], [-3.49, 8.52, 24.54], [0.32, 8.52, 2.13], [0.35, 5.5, 3.14], [1.96, 7.52, 4.15], [0.38, 9.51, 5.13], [0.4, 6.51, 6.13], [2.01, 8.51, 7.14], [-1.14, 5.51, 8.12], [0.46, 7.52, 9.13], [2.12, 9.5, 10.12], [2.02, 6.52, 11.16], [0.68, 8.63, 12.18], [0.12, 5.53, 13.29], [-0.63, 8.46, 14.52], [1.15, 6.51, 15.52], [1.05, 9.5, 16.55], [-0.46, 7.49, 17.56], [1.16, 5.51, 18.55], [1.16, 8.51, 19.54], [-0.4, 6.51, 20.55], [2.78, 9.51, 21.55], [1.21, 7.52, 22.53], [-0.35, 5.5, 23.53], [-0.33, 8.52, 24.55], [1.91, 3.51, 2.13], [1.93, 0.49, 3.14], [3.54, 2.51, 4.15], [1.96, 4.51, 5.13], [1.98, 1.5, 6.12], [3.59, 3.51, 7.12], [0.44, 0.48, 8.11], [2.03, 2.51, 9.06], [3.59, 4.51, 10.11], [3.74, 1.53, 10.89], [2.03, 3.47, 12.08], [0.4, 0.94, 13.59], [1.15, 3.47, 14.6], [2.65, 1.43, 15.65], [2.73, 4.5, 16.54], [1.14, 2.5, 17.61], [2.73, 0.48, 18.57], [2.76, 3.5, 19.55], [1.18, 1.5, 20.56], [4.37, 4.5, 21.55], [2.8, 2.51, 22.53], [1.24, 0.48, 23.54], [1.26, 3.51, 24.54], [3.49, 8.52, 2.13], [3.52, 5.5, 3.14], [5.12, 7.52, 4.15], [3.55, 9.51, 5.12], [3.57, 6.51, 6.13], [5.18, 8.5, 7.14], [2.01, 5.51, 8.13], [3.62, 7.49, 9.12], [5.26, 9.49, 10.12], [5.16, 6.45, 11.1], [3.8, 8.47, 12.15], [3.06, 5.53, 13.39], [2.48, 8.62, 14.5], [4.26, 6.55, 15.56], [4.28, 9.51, 16.53], [2.7, 7.51, 17.55], [4.31, 5.5, 18.56], [4.32, 8.52, 19.55], [2.76, 6.5, 20.55], [5.96, 9.52, 21.55], [4.38, 7.52, 22.53], [2.82, 5.5, 23.53], [2.84, 8.52, 24.55], [6.66, 8.52, 2.13], [6.69, 5.5, 3.14], [8.29, 7.52, 4.15], [6.72, 9.52, 5.13], [6.74, 6.5, 6.12], [8.33, 8.51, 7.13], [5.18, 5.49, 8.12], [6.78, 7.5, 9.1], [8.36, 9.52, 10.14], [8.44, 6.45, 11.03], [6.91, 8.38, 12.14], [5.82, 5.67, 13.52], [5.92, 8.53, 14.61], [7.35, 6.54, 15.8], [7.5, 9.52, 16.57], [5.85, 7.52, 17.61], [7.47, 5.49, 18.6], [7.5, 8.52, 19.56], [5.93, 6.5, 20.56], [9.13, 9.52, 21.55], [7.55, 7.52, 22.53], [5.99, 5.5, 23.54], [6.01, 8.52, 24.55], [2.77, 0.93, 13.09]]}, "run_times": ["search for forms and paths on the learned potential PET-MAD, 3 runs (129 to 131 atoms): 28 to 1,826 s each on 16 vCPUs (AMD EPYC).", "r²SCAN relaxations of forms, paths and saddles in the DFT code, 25 runs (127 to 131 atoms): 114 to 3,457 s each on 8 vCPUs (AMD EPYC).", "search for forms and paths on the learned potential PET-MAD, 21 runs (127 to 131 atoms): 2 to 5,157 s each on 8 vCPUs (AMD EPYC, AMD EPYC 9755, Intel Xeon).", "r²SCAN single point, with a search for lower electronic states, in the DFT code, 28 runs (127 to 131 atoms): 28 to 43 s each on one H200.", "PBEsol stresses of the perfect crystal, for its lattice, in the DFT code (1 atoms): 4 s on 16 vCPUs (AMD EPYC).", "PBEsol single point, with a search for lower electronic states, in the DFT code, 9 runs (127 to 131 atoms): 13 to 26 s each on one H200.", "RPBE stresses of the perfect crystal, for its lattice, in the DFT code (1 atoms): 5 s on 16 vCPUs (AMD EPYC).", "RPBE single point, with a search for lower electronic states, in the DFT code, 8 runs (129 to 131 atoms): 13 to 26 s each on one H200.", "r²SCAN single point, with a search for lower electronic states, in the DFT code, 2 runs (128 to 130 atoms): 241 to 493 s each on 16 vCPUs (AMD EPYC).", "PBEsol single point, with a search for lower electronic states, in the DFT code, 2 runs (128 to 130 atoms): 88 to 247 s each on 16 vCPUs (AMD EPYC).", "RPBE single point, with a search for lower electronic states, in the DFT code, 2 runs (128 to 130 atoms): 81 to 283 s each on 16 vCPUs (AMD EPYC).", "RPBE single point, with a search for lower electronic states, in the DFT code, 3 runs (127 to 129 atoms): 14 to 21 s each on one H100.", "r²SCAN relaxations of forms, paths and saddles in the DFT code, 8 runs (129 atoms): 10 to 138 s each on one H100.", "force constants on the learned potential PET-MAD, from which DFT's optimiser starts, 3 runs (129 atoms): 36 to 66 s each on 8 vCPUs (AMD EPYC 9755).", "r²SCAN single point, with a search for lower electronic states, in the DFT code, 2 runs (129 atoms): 32 s each on one H100.", "PBEsol single point, with a search for lower electronic states, in the DFT code, 2 runs (129 atoms): 17 to 19 s each on one H100."]}